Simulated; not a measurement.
{"series": "Adsorption of compounds of Hf on diamond(100)-(2×1), with one H on each dimer atom", "what_changes": "the ligands", "about": "These values are gathered from the members' own records, and the series may have further members that aren't given here. A pair of members is compared in the methods that have both. The methods disagree on it if two put it in opposite orders, each by more than any stated margin, and it's otherwise too close to tell if one is within that margin. Signs are counted likewise. A percentage is null where the mean size is within the margin. Agreement between methods doesn't show that they're right.", "quantities": [{"quantity": "adsorption energy, in eV", "methods_and_checks": ["Plane-wave PAW DFT, with one adsorbate in a periodic slab's cell. A learned potential proposed the poses, r²SCAN+rVV10 relaxed the best, and the other functionals took its lowest structure, which they relaxed again on metals and left as it was elsewhere, so another form may be lower in them. Each value is for the lowest structure found in which the adsorbate stays whole, counted from the clean slab and the free adsorbate, and is negative for binding. A member that reacted in every start, or in effect in its lowest structure, is missing. Reactions weren't searched for and no barrier was calculated, so a member with no remark on a lower product may be only metastable too. Members can also differ in their cell, as each one's coverage shows, and unlike surfaces in their slab's thickness and in how fully they're ended."], "members": [{"member": "HfF4", "note": "1.0 per nm²; Hf partly bonded to the surface's H at 2.65 Å; its class is unchecked against measurements", "r²SCAN+rVV10": -0.36, "rev-vdW-DF2": -0.23, "RPBE-D3": -0.28, "HSE06-D3": -0.36, "ωB97M-V": -0.35}, {"member": "HfCl4", "note": "1.0 per nm²; no bond to the surface; its class is unchecked against measurements", "r²SCAN+rVV10": -0.39, "rev-vdW-DF2": -0.33, "RPBE-D3": -0.38, "HSE06-D3": -0.49, "ωB97M-V": -0.47}, {"member": "HfBr4", "note": "1.0 per nm²; no bond to the surface; its class is unchecked against measurements", "r²SCAN+rVV10": -0.45, "rev-vdW-DF2": -0.38, "RPBE-D3": -0.45, "HSE06-D3": -0.59, "ωB97M-V": -0.54}, {"member": "HfI4", "note": "1.0 per nm²; no bond to the surface; its class is unchecked against measurements", "r²SCAN+rVV10": -0.54, "rev-vdW-DF2": -0.47, "RPBE-D3": -0.53, "HSE06-D3": -0.76, "ωB97M-V": -0.67}, {"member": "Hf(OMe)4", "note": "1.0 per nm²; no bond to the surface; counted from the monomer, though its vapour can be largely dimers; its class is unchecked against measurements", "r²SCAN+rVV10": -0.57, "rev-vdW-DF2": -0.45, "RPBE-D3": -0.56, "HSE06-D3": -0.58, "ωB97M-V": -0.65}, {"member": "HfCp2Cl2", "note": "1.0 per nm²; no bond to the surface; without the slab its periodic images attract it by 0.05 eV in r²SCAN+rVV10; its class is unchecked against measurements", "r²SCAN+rVV10": -0.65, "rev-vdW-DF2": -0.54, "RPBE-D3": -0.61, "HSE06-D3": -0.7, "ωB97M-V": -0.79}, {"member": "HfCp2Me2", "note": "1.0 per nm²; no bond to the surface; its class is unchecked against measurements", "r²SCAN+rVV10": -0.62, "rev-vdW-DF2": -0.52, "RPBE-D3": -0.59, "HSE06-D3": -0.65, "ωB97M-V": -0.76}, {"member": "Hf(NMe2)4", "note": "1.0 per nm²; no bond to the surface; without the slab its periodic images attract it by 0.06 eV in r²SCAN+rVV10; its class is unchecked against measurements", "r²SCAN+rVV10": -0.72, "rev-vdW-DF2": -0.61, "RPBE-D3": -0.71, "HSE06-D3": -0.78, "ωB97M-V": -0.87}, {"member": "HfCp(NMe2)3", "note": "1.0 per nm²; no bond to the surface; without the slab its periodic images attract it by 0.07 eV in r²SCAN+rVV10; its class is unchecked against measurements", "r²SCAN+rVV10": -0.78, "rev-vdW-DF2": -0.64, "RPBE-D3": -0.72, "HSE06-D3": -0.78, "ωB97M-V": -0.96}], "agreement": {"margin": 0.05, "all methods": {"on_each_member's_sign": {"agree": 9, "disagree": 0}, "on_each_pair's_order": {"agree": 24, "disagree": 2, "too_close_to_tell": 10}}, "rev-vdW-DF2 against r²SCAN+rVV10": {"on_each_member's_sign": {"agree": 9, "disagree": 0}, "on_each_pair's_order": {"agree": 29, "disagree": 0, "too_close_to_tell": 7}, "mean_difference": 0.101, "mean_absolute_difference_as_percent_of_the_mean_size": 17.9, "mean_absolute_difference_in_changes_between_members_as_percent_of_their_mean_size": 19.4}, "RPBE-D3 against r²SCAN+rVV10": {"on_each_member's_sign": {"agree": 9, "disagree": 0}, "on_each_pair's_order": {"agree": 30, "disagree": 0, "too_close_to_tell": 6}, "mean_difference": 0.0278, "mean_absolute_difference_as_percent_of_the_mean_size": 4.9, "mean_absolute_difference_in_changes_between_members_as_percent_of_their_mean_size": 17.5}, "HSE06-D3 against r²SCAN+rVV10": {"on_each_member's_sign": {"agree": 9, "disagree": 0}, "on_each_pair's_order": {"agree": 26, "disagree": 2, "too_close_to_tell": 8}, "mean_difference": -0.0678, "mean_absolute_difference_as_percent_of_the_mean_size": 12.0, "mean_absolute_difference_in_changes_between_members_as_percent_of_their_mean_size": 47.9}, "ωB97M-V against r²SCAN+rVV10": {"on_each_member's_sign": {"agree": 9, "disagree": 0}, "on_each_pair's_order": {"agree": 32, "disagree": 0, "too_close_to_tell": 4}, "mean_difference": -0.109, "mean_absolute_difference_as_percent_of_the_mean_size": 19.7, "mean_absolute_difference_in_changes_between_members_as_percent_of_their_mean_size": 36.2}}}]}